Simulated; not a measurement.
{"series": "Diffusion of the host's own atoms along the Σ13 (510)[001] symmetric tilt boundary of metals", "what_changes": "the host", "about": "These values are gathered from the members' own records, and the series may have further members that aren't given here. A pair of members is compared in the methods that have both. The methods disagree on it if two put it in opposite orders, each by more than any stated margin, and it's otherwise too close to tell if one is within that margin. Signs are counted likewise. A percentage is null where the mean size is within the margin. Agreement between methods doesn't show that they're right.", "quantities": [{"quantity": "activation energy in the easiest direction, in eV", "methods_and_checks": ["r²SCAN forms and saddles in the DFT code, from a learned potential's search, with the other methods as single points on those structures, scaled to their own lattices. They're at 0 K, with one defect in a small periodic cell. Each activation energy counts from the lowest state in its own cell, so a boundary that binds the mover can have a higher one than the crystal and still carry more. H, B, C, N and O were made to travel only as interstitials. This sort missed its lab check, of activation energies in metals. Differences between guests in one metal were off by 0.41 eV, or 148% of their measured size. Differences between metals' self-diffusion were off by 0.50 eV, or 54% of their measured size. Most guests' measurements are of the triple product, which includes segregation, and were compared with the route's top over the guest in the perfect crystal. The median of three of our higher-energy boundaries stood for a polycrystal. Each was taken in its easiest direction, though a real polycrystal needs the harder ones too."], "members": [{"member": "Al (fcc)", "note": "For the Al interstitial, at the boundary: in this narrow cell it can travel through its periodic image, by a closed row of displaced atoms or by leaving a part of itself behind, which is no lone defect's route. Such forms, and the hops whose proposed paths do so, were set aside. ", "r²SCAN": 0.18, "PBEsol": 0.13, "RPBE": 0.12}, {"member": "Cu (fcc)", "r²SCAN": 0.41, "PBEsol": 0.41, "RPBE": 0.36}, {"member": "Mo (bcc)", "r²SCAN": 1.92, "PBEsol": 1.91, "RPBE": 1.8}, {"member": "W (bcc)", "note": "The activation energy in the easiest direction may be too high, as a route that might be lower wasn't finished.", "r²SCAN": 2.93, "PBEsol": 2.8, "RPBE": 2.68}], "agreement": {"margin": 0.05, "all methods": {"on_each_member's_sign": {"agree": 4, "disagree": 0}, "on_each_pair's_order": {"agree": 6, "disagree": 0}}, "PBEsol against r²SCAN": {"on_each_member's_sign": {"agree": 4, "disagree": 0}, "on_each_pair's_order": {"agree": 6, "disagree": 0}, "mean_difference": -0.0475, "mean_absolute_difference_as_percent_of_the_mean_size": 3.5, "mean_absolute_difference_in_changes_between_members_as_percent_of_their_mean_size": 4.4}, "RPBE against r²SCAN": {"on_each_member's_sign": {"agree": 4, "disagree": 0}, "on_each_pair's_order": {"agree": 6, "disagree": 0}, "mean_difference": -0.12, "mean_absolute_difference_as_percent_of_the_mean_size": 8.8, "mean_absolute_difference_in_changes_between_members_as_percent_of_their_mean_size": 6.8}}}, {"quantity": "activation energy in the easiest direction less the perfect crystal's, in eV", "methods_and_checks": ["r²SCAN forms and saddles in the DFT code, from a learned potential's search, with the other methods as single points on those structures, scaled to their own lattices. They're at 0 K, with one defect in a small periodic cell. Each activation energy counts from the lowest state in its own cell, so a boundary that binds the mover can have a higher one than the crystal and still carry more. H, B, C, N and O were made to travel only as interstitials. This sort missed its lab check, of activation energies in metals. Differences between guests in one metal were off by 0.41 eV, or 148% of their measured size. Differences between metals' self-diffusion were off by 0.50 eV, or 54% of their measured size. Most guests' measurements are of the triple product, which includes segregation, and were compared with the route's top over the guest in the perfect crystal. The median of three of our higher-energy boundaries stood for a polycrystal. Each was taken in its easiest direction, though a real polycrystal needs the harder ones too."], "members": [{"member": "Al (fcc)", "note": "For the Al interstitial, at the boundary: in this narrow cell it can travel through its periodic image, by a closed row of displaced atoms or by leaving a part of itself behind, which is no lone defect's route. Such forms, and the hops whose proposed paths do so, were set aside. ", "r²SCAN": -1.34, "PBEsol": -1.26, "RPBE": -1.12}, {"member": "Cu (fcc)", "r²SCAN": -1.55, "PBEsol": -1.66, "RPBE": -1.33}, {"member": "Mo (bcc)", "r²SCAN": -2.5, "PBEsol": -2.31, "RPBE": -2.15}, {"member": "W (bcc)", "note": "The activation energy in the easiest direction may be too high, as a route that might be lower wasn't finished.", "r²SCAN": -2.56, "PBEsol": -2.34, "RPBE": -2.19}], "agreement": {"margin": 0.05, "all methods": {"on_each_member's_sign": {"agree": 4, "disagree": 0}, "on_each_pair's_order": {"agree": 5, "disagree": 0, "too_close_to_tell": 1}}, "PBEsol against r²SCAN": {"on_each_member's_sign": {"agree": 4, "disagree": 0}, "on_each_pair's_order": {"agree": 5, "disagree": 0, "too_close_to_tell": 1}, "mean_difference": 0.095, "mean_absolute_difference_as_percent_of_the_mean_size": 7.5, "mean_absolute_difference_in_changes_between_members_as_percent_of_their_mean_size": 23.9}, "RPBE against r²SCAN": {"on_each_member's_sign": {"agree": 4, "disagree": 0}, "on_each_pair's_order": {"agree": 5, "disagree": 0, "too_close_to_tell": 1}, "mean_difference": 0.29, "mean_absolute_difference_as_percent_of_the_mean_size": 14.6, "mean_absolute_difference_in_changes_between_members_as_percent_of_their_mean_size": 12.6}}}]}